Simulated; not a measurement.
{"material": "P6₃/mmc MoTe₂(0001) on R-3m CdCN₂(11-20)", "family": "junctions of semiconductors and insulators", "design": {"substrate": "CdCN2", "film": "MoTe2", "fit": 1}, "method": "One abrupt interface between two stoichiometric slabs in vacuum, at 0 K, with the film strained to the substrate. Indices are on the axes of each space group's standard setting. Each crystal was relaxed beforehand in r²SCAN+rVV10 in VASP. The learned potential PET-MAD ranked its faces and endings, and with D3 chose the arrangement, and but for magnetic metals and some other magnets set the film's thinning and inner displacements and each slab's far face, which DFT holds as they are. r²SCAN+rVV10 in our DFT code (PAW, 480 eV, dipole correction) relaxed up to 6 Å on each side of the interface, and the same atoms of each slab alone, for up to three pairs of endings. The values are those of the pair with the highest work of separation less the cost of its two cuts, which is the potential's less what the bare slabs gain in DFT. Band edges are those of the unstrained bulk crystals in HSE06, plus any spin–orbit shift from r²SCAN in VASP, lined up by the atoms' potentials in each slab's middle, and followed to the interface along any field there.", "check_against_measurements": {"summary": "The valence offsets were compared with published measurements on 103 pairs, whatever face was measured, and the conduction offsets on 40, many of them derived from measured gaps. They were 0.91 and 0.93 eV off (root mean square). Half of the valence offsets were within 0.38 eV, but 19 missed by over 1 eV, and the worst by 3.9 eV. Sorted afterwards, those with a face that is said to be made neutral by a partly filled plane, or with a warning of a field, did no better than predicting no change, and those with a gap of over 6 eV were about 1.2 eV off. The work and the dipole are unchecked. About a fifth of the library was added after this comparison: most of its magnets, ordered alloys and semimetals, every crystal of over 24 atoms, and those with Pr, Nd or a noble gas.", "properties": {"valence offset": {"bar": "missed, with a mean error in a change of 0.92 eV, against a bar of 0.35 and 1.76 for predicting no change", "least_change_taken_as_resolved": "0.95 eV"}, "conduction offset": {"bar": "missed, with a mean error in a change of 0.70 eV, against a bar of 0.35 and 1.42 for predicting no change", "least_change_taken_as_resolved": "0.95 eV"}}}, "known_limit": "Our DFT code often warns that a k-mesh, which is shifted off Γ, lacks the crystal's symmetry. For 107 bulk crystals with that warning, the HSE06 gaps were within 0.1 eV of VASP's. Its effect on the slabs is untested.", "warnings": ["Nothing tests how far the two crystals would react in time, or whether this interface could be grown. Other faces, endings or oxygen contents can give very different values."], "substrate": {"formula": "CdCN2", "space_group": "R-3m", "lattice_lengths_A": [3.533, 3.533, 14.586], "face": "(11-20)", "cells_in_the_ending": 1, "outer_planes_before_relaxing": "CdCN₂, CdCN₂ at 1.8 Å", "on_the_relaxed_bare_face": "each element's outermost atom lies at a depth of 0.0 Å for C, 0.0 Å for N and 0.1 Å for Cd", "hse06_gap_eV": 3.6, "r2scan_rvv10_gap_without_spin_orbit_coupling_eV": 2.73, "spin_orbit_coupling_included": true, "bare_ionisation_energy_eV": 5.53, "bare_electron_affinity_eV": 1.93}, "film": {"formula": "MoTe2", "space_group": "P6_3/mmc", "lattice_lengths_A": [3.546, 3.546, 14.239], "face": "(0001)", "cells_in_the_ending": 1, "outer_planes_before_relaxing": "Te, Mo at 1.8 Å", "on_the_relaxed_bare_face": "each element's outermost atom lies at a depth of 0.0 Å for Te and 1.8 Å for Mo", "note": "The lattice lengths are the unstrained crystal's, and the bare levels the strained film's.", "hse06_gap_eV": 1.21, "r2scan_rvv10_gap_without_spin_orbit_coupling_eV": 0.9, "spin_orbit_coupling_included": true, "bare_ionisation_energy_eV": 5.17, "bare_electron_affinity_eV": 3.96}, "fit": "8 cells of MoTe₂(0001) on 3 of CdCN₂(11-20), with [1-100] along [1-100], in 89.3 Å² and 228 atoms; the film is strained by +2.8% and −0.4% in the plane and −0.8% along its normal", "values": {"valence_offset_eV": 0.06, "conduction_offset_eV": -2.33, "work_of_separation_J_per_m2": 0.41, "shortest_distance_across_A": 3.13, "interface_dipole_eV": -0.29, "alignment": "between types I and II, as the two valence edges are nearly level"}, "standard_errors": {}, "definitions": {"valence_offset_eV": "The film's valence edge less the substrate's.", "conduction_offset_eV": "The film's conduction edge less the substrate's.", "work_of_separation_J_per_m2": "The energy to part the interface into two relaxed slabs, with the film still strained.", "shortest_distance_across_A": "The shortest distance between an atom of the substrate and one of the film.", "interface_dipole_eV": "How far joining raises the film's levels against the substrate's, from where a common vacuum level puts them."}, "search": ["the learned potential PET-MAD, with D3's dispersion, relaxed 32 placings, and has a work of separation of 0.44 J/m² for this one", "CdCN₂ ends, before relaxing and in one cell of its face, in CdCN₂, CdCN₂ at 1.8 Å", "MoTe₂ ends, before relaxing and in one cell of its face, in Te, Mo at 1.8 Å"], "other_endings": [], "bonding": "shortest distance across 3.13 Å (Te–Cd, the film's atom first); contacts within 1.17 times their covalent radii and 0.7 Å of both atoms' shortest: Te–Cd 2.2 per nm² at 3.13–3.15 Å", "structure": {"cell_A": [[-2.367, 5.643, 0.0], [-13.451, -5.643, 0.0], [0.0, 0.0, 60.48]], "symbols": "Cd C N N Cd C N N Cd C N N Cd C N N Cd C N N Cd C N N Cd C N N Cd C N N Cd C N N Cd C N N Cd C N N Cd C N N Cd C N N Cd C N N Cd C N N Cd C N N Cd C N N Cd C N N Cd C N N Cd C N N Cd C N N Cd C N N Cd C N N Cd C N N Cd C N N Cd C N N Cd C N N Cd C N N Cd C N N Cd C N N Cd C N N Cd C N N Cd C N N Te Mo Te Te Mo Te Te Mo Te Te Mo Te Te Mo Te Te Mo Te Te Mo Te Te Mo Te Te Mo Te Te Mo Te Te Mo Te Te Mo Te Te Mo Te Te Mo Te Te Mo Te Te Mo Te Te Mo Te Te Mo Te Te Mo Te Te Mo Te Te Mo Te Te Mo Te Te Mo Te Te Mo Te Te Mo Te Te Mo Te Te Mo Te Te Mo Te Te Mo Te Te Mo Te Te Mo Te Te Mo Te", "substrate_atoms": 132, "positions_from_the_learned_potential_A": [[-5.27, -0.0, 7.88], [-9.09, 2.82, 7.67], [-5.71, -2.13, 7.68], [-10.1, 2.12, 7.68], [-6.45, 2.82, 9.3], [-7.9, 0.0, 9.48], [-6.82, 0.57, 9.49], [-8.98, -0.57, 9.5], [-5.27, 0.0, 11.23], [-6.73, -2.82, 11.17], [-5.6, -2.33, 11.17], [-10.22, 2.33, 11.17], [-6.46, 2.82, 12.94], [-7.91, 0.0, 12.94], [-6.77, 0.48, 12.94], [-9.04, -0.48, 12.94], [-5.27, 0.0, 14.71], [-6.73, -2.82, 14.71], [-5.59, -2.35, 14.71], [-7.86, -3.3, 14.71], [-6.46, 2.82, 16.47], [-7.91, 0.0, 16.47], [-6.77, 0.48, 16.47], [-9.04, -0.48, 16.47], [-5.27, 0.0, 18.24], [-6.73, -2.82, 18.24], [-5.59, -2.35, 18.24], [-10.23, 2.35, 18.24], [-6.46, 2.82, 20.01], [-7.91, 0.0, 20.01], [-6.77, 0.48, 20.01], [-9.04, -0.48, 20.01], [-5.27, 0.0, 21.74], [-9.09, 2.82, 21.75], [-5.6, -2.33, 21.77], [-10.22, 2.33, 21.75], [-6.46, 2.83, 23.59], [-7.9, -0.0, 23.48], [-6.8, 0.53, 23.49], [-9.0, -0.54, 23.47], [-10.52, -0.01, 25.16], [-9.08, 2.82, 25.16], [-5.67, -2.17, 25.21], [-10.11, 2.17, 25.13], [-15.81, -0.0, 7.88], [-3.82, 2.82, 7.67], [-2.8, 3.51, 7.68], [-4.83, 2.12, 7.68], [-14.63, -2.82, 9.3], [-2.63, 0.0, 9.48], [-1.55, 0.57, 9.49], [-3.71, -0.57, 9.5], [-15.82, 0.0, 11.23], [-3.82, 2.82, 11.17], [-2.69, 3.31, 11.17], [-4.95, 2.33, 11.17], [-1.18, 2.82, 12.94], [-2.64, 0.0, 12.94], [-1.5, 0.48, 12.94], [-3.77, -0.48, 12.94], [-0.0, 0.0, 14.71], [-3.82, 2.82, 14.71], [-2.69, 3.3, 14.71], [-4.95, 2.35, 14.71], [-1.18, 2.82, 16.47], [-2.64, 0.0, 16.47], [-1.5, 0.48, 16.47], [-3.77, -0.48, 16.47], [-0.0, 0.0, 18.24], [-3.82, 2.82, 18.24], [-2.69, 3.3, 18.24], [-4.95, 2.35, 18.24], [-1.18, 2.82, 20.01], [-2.64, 0.0, 20.01], [-1.5, 0.48, 20.01], [-3.77, -0.48, 20.01], [-13.45, -5.64, 21.74], [-3.82, 2.83, 21.76], [-2.69, 3.31, 21.76], [-4.95, 2.34, 21.77], [-14.63, -2.81, 23.59], [-2.64, 0.01, 23.49], [-1.54, 0.54, 23.48], [-3.74, -0.52, 23.49], [-5.28, 0.01, 25.17], [-3.83, 2.83, 25.18], [-2.79, 3.47, 25.16], [-4.87, 2.19, 25.21], [-10.54, -0.0, 7.88], [-11.99, -2.82, 7.67], [-10.98, -2.13, 7.68], [-13.01, -3.52, 7.68], [-9.36, -2.82, 9.3], [-13.17, 0.0, 9.48], [-12.09, 0.57, 9.49], [-14.26, -0.57, 9.5], [-10.54, 0.0, 11.23], [-12.0, -2.82, 11.17], [-10.87, -2.33, 11.17], [-13.12, -3.31, 11.17], [-9.36, -2.82, 12.94], [-13.18, 0.0, 12.94], [-12.05, 0.48, 12.94], [-14.32, -0.48, 12.94], [-10.55, 0.0, 14.71], [-12.0, -2.82, 14.71], [-10.86, -2.35, 14.71], [-13.13, -3.3, 14.71], [-9.36, -2.82, 16.47], [-13.18, 0.0, 16.47], [-12.05, 0.48, 16.47], [-14.32, -0.48, 16.47], [-10.55, 0.0, 18.24], [-12.0, -2.82, 18.24], [-10.86, -2.35, 18.24], [-13.13, -3.3, 18.24], [-9.36, -2.82, 20.01], [-13.18, 0.0, 20.01], [-12.05, 0.48, 20.01], [-14.32, -0.48, 20.01], [-10.54, -0.0, 21.74], [-12.0, -2.82, 21.76], [-10.87, -2.34, 21.76], [-13.13, -3.3, 21.77], [-9.36, -2.83, 23.57], [-13.18, -0.0, 23.5], [-12.07, 0.51, 23.5], [-14.29, -0.52, 23.49], [-0.01, 0.01, 25.16], [-11.99, -2.82, 25.19], [-10.94, -2.19, 25.19], [-13.04, -3.46, 25.2], [-7.46, 2.96, 52.81], [-3.8, -1.04, 51.04], [-7.46, 2.97, 49.26], [-3.79, -1.07, 45.88], [-7.45, 2.94, 44.1], [-3.79, -1.07, 42.32], [-7.46, 2.94, 38.82], [-3.8, -1.07, 37.04], [-7.45, 2.94, 35.26], [-3.78, -1.12, 31.79], [-7.44, 2.9, 30.01], [-3.79, -1.12, 28.21], [-10.82, 1.55, 52.81], [-7.16, -2.45, 51.04], [-10.82, 1.56, 49.26], [-7.15, -2.48, 45.88], [-10.81, 1.53, 44.1], [-7.15, -2.48, 42.32], [-10.82, 1.53, 38.82], [-7.16, -2.48, 37.04], [-10.82, 1.53, 35.26], [-7.14, -2.51, 31.79], [-10.82, 1.5, 30.01], [-7.15, -2.51, 28.26], [-7.96, -0.56, 52.81], [-6.67, 1.07, 51.04], [-7.96, -0.56, 49.26], [-6.65, 1.04, 45.88], [-7.95, -0.59, 44.1], [-6.65, 1.05, 42.32], [-7.95, -0.58, 38.82], [-6.66, 1.05, 37.04], [-7.95, -0.58, 35.26], [-6.65, 1.01, 31.8], [-7.93, -0.62, 30.02], [-6.64, 1.0, 28.22], [-14.18, 0.14, 52.81], [-10.53, -3.86, 51.04], [-14.18, 0.15, 49.26], [-10.51, -3.89, 45.88], [-14.17, 0.12, 44.1], [-10.51, -3.89, 42.32], [-14.18, 0.12, 38.82], [-10.52, -3.89, 37.04], [-14.18, 0.12, 35.26], [-10.52, -3.92, 31.78], [-14.16, 0.08, 30.0], [-10.51, -3.93, 28.21], [-11.32, -1.97, 52.81], [-10.03, -0.34, 51.04], [-11.32, -1.97, 49.26], [-10.02, -0.37, 45.88], [-11.31, -2.0, 44.1], [-10.02, -0.36, 42.32], [-11.32, -2.0, 38.82], [-10.03, -0.36, 37.04], [-11.32, -1.99, 35.26], [-10.02, -0.4, 31.78], [-11.31, -2.04, 29.99], [-10.01, -0.39, 28.23], [-4.1, 4.38, 52.81], [-0.44, 0.37, 51.04], [-4.09, 4.38, 49.26], [-0.43, 0.34, 45.88], [-4.08, 4.35, 44.1], [-0.43, 0.34, 42.32], [-4.09, 4.35, 38.82], [-0.44, 0.34, 37.04], [-4.09, 4.35, 35.26], [-0.42, 0.3, 31.78], [-4.09, 4.3, 30.0], [-0.42, 0.29, 28.24], [-1.23, 2.26, 52.81], [-13.39, -1.75, 51.04], [-1.23, 2.26, 49.26], [-13.38, -1.78, 45.88], [-1.22, 2.23, 44.1], [-13.38, -1.77, 42.32], [-1.23, 2.24, 38.82], [-13.39, -1.77, 37.04], [-1.23, 2.24, 35.26], [-13.37, -1.81, 31.78], [-1.21, 2.2, 30.0], [-13.38, -1.81, 28.21], [-4.59, 0.85, 52.81], [-3.3, 2.48, 51.04], [-4.59, 0.85, 49.26], [-3.29, 2.46, 45.88], [-4.58, 0.82, 44.1], [-3.29, 2.46, 42.32], [-4.59, 0.83, 38.82], [-3.3, 2.46, 37.04], [-4.59, 0.83, 35.26], [-3.28, 2.41, 31.79], [-4.58, 0.77, 30.02], [-3.29, 2.39, 28.25]], "relaxed_positions_A": [[-5.27, -0.0, 7.88], [-9.09, 2.82, 7.67], [-5.71, -2.13, 7.68], [-10.1, 2.12, 7.68], [-6.45, 2.82, 9.3], [-7.9, 0.0, 9.48], [-6.82, 0.57, 9.49], [-8.98, -0.57, 9.5], [-5.27, 0.0, 11.23], [-6.73, -2.82, 11.17], [-5.6, -2.33, 11.17], [-10.22, 2.33, 11.17], [-6.46, 2.82, 12.94], [-7.91, 0.0, 12.94], [-6.77, 0.48, 12.94], [-9.04, -0.48, 12.94], [-5.27, 0.0, 14.71], [-6.73, -2.82, 14.71], [-5.59, -2.35, 14.71], [-7.86, -3.3, 14.71], [-6.46, 2.82, 16.47], [-7.91, 0.0, 16.47], [-6.77, 0.48, 16.47], [-9.04, -0.48, 16.47], [-5.27, 0.0, 18.24], [-6.73, -2.82, 18.24], [-5.59, -2.35, 18.24], [-10.23, 2.35, 18.24], [-6.46, 2.82, 20.01], [-7.91, 0.0, 20.01], [-6.77, 0.48, 20.01], [-9.04, -0.48, 20.01], [-5.27, 0.0, 21.74], [-9.09, 2.82, 21.76], [-5.59, -2.34, 21.76], [-10.22, 2.34, 21.75], [-6.45, 2.83, 23.58], [-7.9, -0.0, 23.5], [-6.79, 0.51, 23.5], [-9.02, -0.52, 23.49], [-10.53, -0.01, 25.17], [-9.08, 2.82, 25.15], [-5.68, -2.16, 25.19], [-10.11, 2.16, 25.14], [-15.81, -0.0, 7.88], [-3.82, 2.82, 7.67], [-2.8, 3.51, 7.68], [-4.83, 2.12, 7.68], [-14.63, -2.82, 9.3], [-2.63, 0.0, 9.48], [-1.55, 0.57, 9.49], [-3.71, -0.57, 9.5], [-15.82, 0.0, 11.23], [-3.82, 2.82, 11.17], [-2.69, 3.31, 11.17], [-4.95, 2.33, 11.17], [-1.18, 2.82, 12.94], [-2.64, 0.0, 12.94], [-1.5, 0.48, 12.94], [-3.77, -0.48, 12.94], [0.0, 0.0, 14.71], [-3.82, 2.82, 14.71], [-2.69, 3.3, 14.71], [-4.95, 2.35, 14.71], [-1.18, 2.82, 16.47], [-2.64, 0.0, 16.47], [-1.5, 0.48, 16.47], [-3.77, -0.48, 16.47], [0.0, 0.0, 18.24], [-3.82, 2.82, 18.24], [-2.69, 3.3, 18.24], [-4.95, 2.35, 18.24], [-1.18, 2.82, 20.01], [-2.64, 0.0, 20.01], [-1.5, 0.48, 20.01], [-3.77, -0.48, 20.01], [-13.45, -5.64, 21.74], [-3.82, 2.83, 21.76], [-2.69, 3.31, 21.75], [-4.95, 2.34, 21.77], [-14.63, -2.81, 23.57], [-2.64, 0.01, 23.5], [-1.53, 0.52, 23.49], [-3.75, -0.5, 23.5], [-5.28, 0.0, 25.18], [-3.83, 2.82, 25.16], [-2.8, 3.48, 25.14], [-4.87, 2.17, 25.21], [-10.54, -0.0, 7.88], [-11.99, -2.82, 7.67], [-10.98, -2.13, 7.68], [-13.01, -3.52, 7.68], [-9.36, -2.82, 9.3], [-13.17, 0.0, 9.48], [-12.09, 0.57, 9.49], [-14.26, -0.57, 9.5], [-10.54, 0.0, 11.23], [-12.0, -2.82, 11.17], [-10.87, -2.33, 11.17], [-13.12, -3.31, 11.17], [-9.36, -2.82, 12.94], [-13.18, 0.0, 12.94], [-12.05, 0.48, 12.94], [-14.32, -0.48, 12.94], [-10.55, 0.0, 14.71], [-12.0, -2.82, 14.71], [-10.86, -2.35, 14.71], [-13.13, -3.3, 14.71], [-9.36, -2.82, 16.47], [-13.18, 0.0, 16.47], [-12.05, 0.48, 16.47], [-14.32, -0.48, 16.47], [-10.55, 0.0, 18.24], [-12.0, -2.82, 18.24], [-10.86, -2.35, 18.24], [-13.13, -3.3, 18.24], [-9.36, -2.82, 20.01], [-13.18, 0.0, 20.01], [-12.05, 0.48, 20.01], [-14.32, -0.48, 20.01], [-10.54, -0.0, 21.74], [-12.0, -2.82, 21.76], [-10.87, -2.34, 21.76], [-13.13, -3.3, 21.76], [-9.36, -2.83, 23.57], [-13.18, -0.0, 23.51], [-12.06, 0.5, 23.51], [-14.3, -0.5, 23.51], [-0.02, 0.01, 25.16], [-11.99, -2.82, 25.18], [-10.95, -2.18, 25.19], [-13.04, -3.47, 25.19], [-7.45, 2.93, 52.82], [-3.8, -1.08, 51.05], [-7.45, 2.93, 49.27], [-3.78, -1.1, 45.89], [-7.44, 2.91, 44.11], [-3.78, -1.1, 42.33], [-7.45, 2.91, 38.83], [-3.79, -1.1, 37.05], [-7.45, 2.91, 35.27], [-3.78, -1.12, 31.79], [-7.43, 2.9, 30.01], [-3.79, -1.11, 28.22], [-10.81, 1.52, 52.82], [-7.16, -2.49, 51.05], [-10.81, 1.52, 49.27], [-7.15, -2.51, 45.89], [-10.8, 1.5, 44.11], [-7.15, -2.51, 42.33], [-10.81, 1.5, 38.83], [-7.15, -2.51, 37.05], [-10.81, 1.5, 35.27], [-7.14, -2.51, 31.8], [-10.82, 1.51, 30.02], [-7.15, -2.5, 28.27], [-7.95, -0.59, 52.82], [-6.66, 1.04, 51.05], [-7.95, -0.59, 49.27], [-6.65, 1.01, 45.89], [-7.94, -0.62, 44.11], [-6.65, 1.01, 42.33], [-7.95, -0.62, 38.83], [-6.66, 1.02, 37.05], [-7.95, -0.62, 35.27], [-6.65, 1.01, 31.8], [-7.93, -0.61, 30.03], [-6.65, 1.0, 28.23], [-14.18, 0.11, 52.82], [-10.52, -3.9, 51.05], [-14.18, 0.11, 49.27], [-10.51, -3.93, 45.89], [-14.17, 0.09, 44.11], [-10.51, -3.92, 42.33], [-14.17, 0.09, 38.83], [-10.52, -3.92, 37.05], [-14.17, 0.09, 35.27], [-10.52, -3.92, 31.79], [-14.15, 0.08, 30.01], [-10.5, -3.94, 28.21], [-11.31, -2.01, 52.82], [-10.02, -0.37, 51.05], [-11.31, -2.0, 49.27], [-10.01, -0.4, 45.89], [-11.3, -2.03, 44.11], [-10.01, -0.4, 42.33], [-11.31, -2.03, 38.83], [-10.02, -0.39, 37.05], [-11.31, -2.03, 35.27], [-10.02, -0.41, 31.78], [-11.31, -2.05, 29.99], [-10.01, -0.38, 28.26], [-4.09, 4.34, 52.82], [-0.43, 0.33, 51.05], [-4.09, 4.34, 49.27], [-0.42, 0.31, 45.89], [-4.08, 4.32, 44.11], [-0.42, 0.31, 42.33], [-4.09, 4.32, 38.83], [-0.43, 0.31, 37.05], [-4.09, 4.32, 35.27], [-0.42, 0.3, 31.77], [-4.09, 4.3, 30.0], [-0.42, 0.29, 28.26], [-1.22, 2.23, 52.82], [-13.39, -1.78, 51.05], [-1.22, 2.23, 49.27], [-13.37, -1.81, 45.89], [-1.21, 2.2, 44.11], [-13.37, -1.81, 42.33], [-1.22, 2.2, 38.83], [-13.38, -1.8, 37.05], [-1.22, 2.21, 35.27], [-13.37, -1.81, 31.78], [-1.21, 2.21, 30.0], [-13.38, -1.8, 28.21], [-4.59, 0.82, 52.82], [-3.3, 2.45, 51.05], [-4.59, 0.82, 49.27], [-3.29, 2.42, 45.89], [-4.58, 0.79, 44.11], [-3.29, 2.43, 42.33], [-4.58, 0.79, 38.83], [-3.29, 2.43, 37.05], [-4.58, 0.8, 35.27], [-3.28, 2.41, 31.79], [-4.58, 0.77, 30.02], [-3.28, 2.39, 28.26]], "largest_force_eV_per_A": 0.027}, "run_times": ["structure search with the learned potential PET-MAD and D3 (228 atoms): 509 s on 16 vCPUs (Intel Xeon).", "r²SCAN+rVV10 potentials and edges of a bulk crystal in our DFT code, 2 runs (4 to 6 atoms): 4 s each on 16 vCPUs (AMD EPYC).", "HSE06 band edges of a bulk crystal in our DFT code, 2 runs (4 to 6 atoms): 6 to 31 s each on 16 vCPUs (AMD EPYC, Intel Xeon).", "r²SCAN+rVV10 relaxation of a slab in our DFT code, 3 runs (96 to 228 atoms): 124 to 741 s each on 16 vCPUs (AMD EPYC, Intel Xeon).", "r²SCAN+rVV10 single point of a slab in our DFT code, 3 runs (96 to 228 atoms): 67 to 483 s each on 16 vCPUs (AMD EPYC, Intel Xeon)."]}